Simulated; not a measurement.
{"formula": "ScRu4Ge3", "space_group": "I4/mmm", "property": "orbital make-up of the electronic states", "method": {"name": "r²SCAN, with Löwdin's projections of the states", "program": "our DFT code", "known_error": "In our tests on 61 crystals, our DFT code and VASP agreed within 0.05 eV on a centre and 1 point on a share nine times in ten, but another choice of orbitals often changes a share by 10 to 60% of itself, and typically moves a centre by 0.1 eV, or by 0.3 for an early metal's d and 0.7 for a metal's p."}, "notes": ["Our DFT code projects the states on free atoms' orbitals, made orthogonal by Löwdin's method, and our own script averages over energy, so counts and shares are approximate.", "A shell's centre is the mean energy of the middle 80% of its filled states, over all its element's atoms, and its marks are the means around their 10% and 90% points. Its count includes its share of the bonds, so a formally empty shell has one too.", "Energies are from the Fermi level, and states are counted down to −12 eV, or −17 for Sc 3d, Ge 4s and Ge 4p. A shell may have gaps between its marks, so its centre is a mean and needn't be a level. Weight in a distant band can pull a mark far out, and the centre too.", "Densities of states are of both spins, and are converged to about 5%, except beside narrow peaks and in dips. Those at the Fermi level are averaged over about 0.1 eV, so beside a steep edge they take in its tail.", "The rest of the states lies in shells that aren't named, such as most elements' outer s, or in no orbital, as between the atoms. Most metals' empty p shells aren't projected on, so their neighbours' counts and shares take in part of that weight.", "The d shell of Sc is wide enough to take in part of the neighbours' states, so its weight in the filled states and at the Fermi level can be too high."], "values": {"filled_shells": {"Sc 3d": {"electrons_per_atom": 1.9, "centre_eV": -2.71, "lower_mark_eV": -6.2, "upper_mark_eV": -1.0}, "Ru 4d": {"electrons_per_atom": 7.5, "centre_eV": -2.55, "lower_mark_eV": -5.4, "upper_mark_eV": -0.8}, "Ge 4s": {"electrons_per_atom": 1.3, "centre_eV": -9.92, "lower_mark_eV": -11.6, "upper_mark_eV": -5.8}, "Ge 4p": {"electrons_per_atom": 2.6, "centre_eV": -4.51, "lower_mark_eV": -7.4, "upper_mark_eV": -1.8}}, "states_at_the_fermi_level_per_eV_per_atom": 0.2, "mean_states_per_eV_per_atom_in_ranges_from_the_fermi_level": {"−1.5 to 0 eV": 0.85, "−0.3 to 0 eV": 0.24, "0 to 0.3 eV": 0.2, "0 to 1.5 eV": 0.41}, "shares_at_the_fermi_level_percent": {"Ru 4d": 60, "Ge 4p": 13, "Sc 3d": 9, "Ge 4s": 8, "the rest": 10}, "states_at_the_fermi_level_per_eV_per_atom_of_its_element": {"Sc 3d": 0.14, "Ru 4d": 0.24, "Ge 4s": 0.044, "Ge 4p": 0.071}}, "structure": {"cell": {"a": 4.291, "c": 12.203}, "sites": [["Sc", "2a", 0, 0, 0], ["Ru", "8g", 0, 0.5, 0.1326], ["Ge", "2b", 0, 0, 0.5], ["Ge", "4e", 0, 0, 0.2472]], "relaxed_in": "r²SCAN", "starting_structure": "a guess, made by putting other elements into another crystal's structure, and relaxing or resizing it with learned potentials"}, "ground_state": {"method": "r²SCAN", "program": "our DFT code", "energy_above_hull_meV_per_atom": 0, "magnetic_order": "none"}, "notes_on_the_results": {"notes": ["Within 1.5 eV of the Fermi level the density of states, per eV and atom and averaged over about 0.1 eV, is highest (1.43) at −1.20 eV. It stays above half of that from −2.12 to −0.48 eV, which reaches beyond those 1.5 eV. Within 1.5 eV of the Fermi level it is lowest (0.10) at +0.65 eV."]}, "run_times": {"this_property": ["Our DFT code, r²SCAN single point with density of states (8 atoms, 9×9×9 k-mesh, 16×16×16 k-mesh for the density of states): 18 s on 16 vCPUs (AMD EPYC)."]}}